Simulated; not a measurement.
{"material": "Pm-3m PrHg(111) on P6₃/mmc MoTe₂(0001)", "family": "metals on semiconductors and insulators", "design": {"substrate": "MoTe2", "film": "PrHg", "fit": 1}, "method": "One abrupt interface between two stoichiometric slabs in vacuum, at 0 K, with the film strained to the substrate. Indices are on the axes of each space group's standard setting. Each crystal was relaxed beforehand in r²SCAN+rVV10 in VASP. The learned potential PET-MAD ranked its faces and endings, and with D3 chose the arrangement, and but for magnetic metals and some other magnets set the film's thinning and inner displacements and each slab's far face, which DFT holds as they are. r²SCAN+rVV10 in our DFT code (PAW, 480 eV, dipole correction) relaxed up to 6 Å on each side of the interface, and the same atoms of each slab alone, for up to three pairs of endings. The values are those of the pair with the highest work of separation less the cost of its two cuts, which is the potential's less what the bare slabs gain in DFT. Band edges are those of the unstrained bulk crystals in HSE06, plus any spin–orbit shift from r²SCAN in VASP, lined up by the atoms' potentials in each slab's middle, and followed to the interface along any field there.", "check_against_measurements": {"summary": "The barriers were compared with published measurements on 249 pairs, whatever face was measured and with a pair's two barriers related by its measured gap, and were 0.45 eV off for electrons and 0.53 for holes (root mean square), with the largest misses on wide gaps. Their differences between two substrates under one metal beat predicting none, though for electrons only narrowly without the gaps of over 5 eV, but those between two metals on one substrate didn't: they were 0.44 eV off against 0.38, though 70% of those measured at 0.2 eV or more had the right sign. The works were compared with those of 62 pairs, mostly from liquid drops on ceramics or glass and then raised by 28% (the median by which the solid metals' calculated surface energies exceed their liquids' measured surface tensions), and were 0.76 J/m² too high on average, most of all on nitrides, SiC and diamond, and their differences were worse than predicting none (1.04 against 0.54 J/m²). The dipole is unchecked. Where two metals' barriers were calculated to differ by 0.65 eV or more, the measured difference was typically a third of that, so a ranking of metals is the calculation's, and may not hold in real contacts. The 25 electron barriers that were calculated at 0.6 eV or less, with 1.5 eV or more for holes, were 0.5 eV too low on average. About a fifth of the library was added after this comparison: most of its magnets, ordered alloys and semimetals, every crystal of over 24 atoms, and those with Pr, Nd or a noble gas. Eleven electron barriers with those metals, seven of them Cr's, were then 0.77 eV off, or 0.43 without Cr on BN, which was 2.2 eV too low. Three more were stopped unfinished.", "properties": {"electron barrier": {"bar": "missed, with an error in a change of substrate of 0.63 eV, against a bar of 0.40 and 1.31 for predicting no change", "least_change_taken_as_resolved": "0.65 eV"}, "hole barrier": {"bar": "missed, with an error in a change of substrate of 0.80 eV, against a bar of 0.40 and 1.71 for predicting no change", "least_change_taken_as_resolved": "0.8 eV"}}, "failed": {"a barrier's change between two metals on one substrate": "an error of 0.44 eV, against a bar of 0.40 and 0.38 for predicting no change", "work of separation": "an error in a change of 1.04 J/m², against a bar of 0.45 and 0.54 for predicting no change"}}, "known_limit": "Against measurements of liquid metals on crystals with a gap, this method's works of separation did worse than predicting no change. They are those of ideal, clean faces, and can be many times the measured ones, above all on diamond, SiC and nitrides.", "warnings": ["The 4f electrons of Pr are held in the core, as for a trivalent atom, by pslibrary's PAW files with an added f projector that was set by agreement with VASP.", "Nothing tests how far the two crystals would react in time, or whether this interface could be grown. Other faces, endings or oxygen contents can give very different values."], "substrate": {"formula": "MoTe2", "space_group": "P6_3/mmc", "lattice_lengths_A": [3.546, 3.546, 14.239], "face": "(0001)", "cells_in_the_ending": 1, "outer_planes_before_relaxing": "Te, Mo at 1.8 Å", "on_the_relaxed_bare_face": "each element's outermost atom lies at a depth of 0.0 Å for Te and 1.8 Å for Mo", "hse06_gap_eV": 1.21, "r2scan_rvv10_gap_without_spin_orbit_coupling_eV": 0.9, "spin_orbit_coupling_included": true, "bare_ionisation_energy_eV": 5.14, "bare_electron_affinity_eV": 3.93}, "film": {"formula": "PrHg", "space_group": "Pm-3m", "lattice_lengths_A": [3.825, 3.825, 3.825], "face": "(111)", "cells_in_the_ending": 1, "outer_planes_before_relaxing": "Pr, Hg at 1.1 Å, Pr at 2.2 Å", "on_the_relaxed_bare_face": "each element's outermost atom lies at a depth of 0.0 Å for Pr and 0.7 Å for Hg", "note": "The lattice lengths are the unstrained crystal's, and the bare levels the strained film's.", "bare_work_function_eV": 2.66}, "fit": "3 cells of PrHg(111) on 7 of MoTe₂(0001), with [11-2] along [5-4-10], in 76.2 Å² and 120 atoms; the film is strained by +0.1% and +0.1% in the plane and +0.1% along its normal", "values": {"electron_barrier_eV": 0.29, "hole_barrier_eV": 0.92, "work_of_separation_J_per_m2": 0.89, "shortest_distance_across_A": 3.12, "interface_dipole_eV": -1.57}, "standard_errors": {}, "definitions": {"electron_barrier_eV": "The substrate's conduction edge less the Fermi level.", "hole_barrier_eV": "The Fermi level less the substrate's valence edge.", "work_of_separation_J_per_m2": "The energy to part the interface into two relaxed slabs, with the film still strained.", "shortest_distance_across_A": "The shortest distance between an atom of the substrate and one of the film.", "interface_dipole_eV": "How far joining raises the film's levels against the substrate's, from where a common vacuum level puts them."}, "search": ["the learned potential PET-MAD, with D3's dispersion, relaxed 32 placings of 2 pairs of endings, and has a work of separation of 1.10 J/m² for this one", "MoTe₂ ends, before relaxing and in one cell of its face, in Te, Mo at 1.8 Å", "PrHg ends, before relaxing and in one cell of its face, in Pr, Hg at 1.1 Å, Pr at 2.2 Å", "the potential has no spin, and was given La in place of Pr"], "other_endings": ["in the same DFT with PrHg ending in Hg, Pr at 1.1 Å, Hg at 2.2 Å, which ranks 0.10 J/m² behind: electron barrier 0.29 eV, hole barrier 0.91 eV, dipole −0.55 eV and work of separation 0.80 J/m², with a bare work function of 3.68 eV for PrHg and Hg–Te nearest across (its joined cell's furthest atom, of Pr, moved 0.96 Å)"], "bonding": "shortest distance across 3.12 Å (Pr–Te, the film's atom first); contacts within 1.17 times their covalent radii and 0.7 Å of both atoms' shortest: Pr–Te 11.8 per nm² at 3.12–3.64 Å", "structure": {"cell_A": [[-1.773, 9.212, 0.0], [-7.092, -6.142, 0.0], [0.0, 0.0, 53.76]], "symbols": "Te Mo Te Te Mo Te Te Mo Te Te Mo Te Te Mo Te Te Mo Te Te Mo Te Te Mo Te Te Mo Te Te Mo Te Te Mo Te Te Mo Te Te Mo Te Te Mo Te Te Mo Te Te Mo Te Te Mo Te Te Mo Te Te Mo Te Te Mo Te Te Mo Te Te Mo Te Te Mo Te Te Mo Te Te Mo Te Te Mo Te Te Mo Te Te Mo Te Hg Pr Hg Pr Hg Pr Hg Pr Hg Pr Hg Pr Hg Pr Hg Pr Hg Pr Hg Pr Hg Pr Hg Pr Hg Pr Hg Pr Hg Pr Hg Pr Hg Pr Hg Pr", "substrate_atoms": 84, "positions_from_the_learned_potential_A": [[-3.55, -2.05, 7.04], [-5.33, -1.02, 8.83], [-3.55, -2.05, 10.63], [-5.32, -1.02, 14.11], [-3.55, -2.05, 15.9], [-5.32, -1.02, 17.7], [-3.55, -2.05, 21.23], [-5.32, -1.02, 23.02], [-3.55, -2.05, 24.82], [-5.36, -1.02, 28.3], [-3.58, -2.01, 30.07], [-5.26, -0.97, 31.9], [-5.32, 1.02, 7.04], [-7.1, 2.05, 8.83], [-5.32, 1.02, 10.63], [-7.09, 2.05, 14.11], [-5.32, 1.02, 15.9], [-7.09, 2.05, 17.7], [-5.32, 1.02, 21.23], [-7.09, 2.05, 23.02], [-5.32, 1.02, 24.82], [-7.09, 2.1, 28.3], [-5.33, 1.04, 30.08], [-7.1, 1.99, 31.9], [-1.78, 1.02, 7.04], [-3.55, 2.05, 8.83], [-1.78, 1.02, 10.63], [-3.55, 2.05, 14.11], [-1.77, 1.02, 15.9], [-3.55, 2.05, 17.7], [-1.77, 1.02, 21.23], [-3.55, 2.05, 23.02], [-1.77, 1.02, 24.82], [-3.52, 2.03, 28.3], [-1.75, 1.07, 30.16], [-3.62, 2.1, 31.89], [-3.55, 4.09, 7.04], [-5.33, 5.12, 8.83], [-3.55, 4.09, 10.63], [-5.32, 5.12, 14.11], [-3.55, 4.09, 15.9], [-5.32, 5.12, 17.7], [-3.55, 4.09, 21.23], [-5.32, 5.12, 23.02], [-3.55, 4.09, 24.82], [-5.36, 5.11, 28.32], [-3.54, 4.08, 30.07], [-5.28, 5.17, 31.82], [-7.1, 4.09, 7.04], [-7.1, -4.09, 8.83], [-7.1, 4.09, 10.63], [-7.09, -4.09, 14.11], [-7.09, 4.09, 15.9], [-7.09, -4.09, 17.7], [-7.09, 4.09, 21.23], [-7.09, -4.09, 23.02], [-7.09, 4.09, 24.82], [-7.1, -4.08, 28.35], [-7.15, 4.11, 30.16], [-7.1, -4.08, 32.15], [-7.1, -2.05, 7.04], [-1.78, 5.12, 8.83], [-7.1, -2.05, 10.63], [-1.77, 5.12, 14.11], [-7.09, -2.05, 15.9], [-1.77, 5.12, 17.7], [-7.09, -2.05, 21.23], [-1.77, 5.12, 23.02], [-7.09, -2.05, 24.82], [-1.74, 5.12, 28.32], [-7.07, -2.08, 30.16], [-1.82, 5.16, 31.82], [-1.78, 7.17, 7.04], [-1.78, -1.02, 8.83], [-1.78, 7.16, 10.63], [-1.77, -1.02, 14.11], [-1.77, 7.17, 15.9], [-1.77, -1.02, 17.7], [-1.77, 7.17, 21.23], [-1.77, -1.02, 23.02], [-1.77, 7.17, 24.82], [-1.78, -0.97, 28.31], [-1.76, 7.21, 30.07], [-1.78, -1.06, 31.84], [-8.3, 2.08, 46.72], [-3.57, 6.17, 45.83], [-2.39, 0.03, 44.77], [-8.3, 2.09, 43.52], [-3.57, 6.18, 42.47], [-2.38, 0.04, 41.27], [-8.29, 2.09, 40.17], [-3.56, 6.18, 39.09], [-2.38, 0.36, 37.71], [-8.55, 1.76, 36.82], [-3.55, 6.18, 35.08], [-2.25, 0.69, 34.38], [-2.98, 3.1, 46.72], [-5.34, 1.06, 45.83], [-5.93, 4.13, 44.77], [-2.98, 3.11, 43.52], [-5.34, 1.07, 42.47], [-5.93, 4.14, 41.27], [-2.97, 3.11, 40.17], [-5.33, 1.07, 39.06], [-6.18, 3.98, 37.73], [-3.11, 3.52, 36.83], [-5.32, 1.06, 35.76], [-6.52, 3.9, 34.38], [-4.75, -2.01, 46.72], [-7.11, -4.06, 45.83], [-7.7, -0.99, 44.77], [-4.75, -2.01, 43.52], [-7.11, -4.05, 42.47], [-7.7, -0.98, 41.27], [-4.75, -2.0, 40.17], [-7.11, -4.06, 39.2], [-7.42, -1.13, 37.72], [-4.3, -2.08, 36.82], [-7.09, -4.05, 36.1], [-7.18, -1.39, 34.39]], "relaxed_positions_A": [[-3.55, -2.05, 7.04], [-5.33, -1.02, 8.83], [-3.55, -2.05, 10.63], [-5.32, -1.02, 14.11], [-3.55, -2.05, 15.9], [-5.32, -1.02, 17.7], [-3.55, -2.05, 21.23], [-5.32, -1.02, 23.02], [-3.55, -2.05, 24.82], [-5.35, -1.01, 28.29], [-3.6, -2.0, 30.09], [-5.29, -0.99, 31.95], [-5.32, 1.02, 7.04], [-7.1, 2.05, 8.83], [-5.32, 1.02, 10.63], [-7.09, 2.05, 14.11], [-5.32, 1.02, 15.9], [-7.09, 2.05, 17.7], [-5.32, 1.02, 21.23], [-7.09, 2.05, 23.02], [-5.32, 1.02, 24.82], [-7.06, 2.09, 28.3], [-5.31, 1.02, 30.11], [-7.08, 2.02, 31.94], [-1.78, 1.02, 7.04], [-3.55, 2.05, 8.83], [-1.78, 1.02, 10.63], [-3.55, 2.05, 14.11], [-1.77, 1.02, 15.9], [-3.55, 2.05, 17.7], [-1.77, 1.02, 21.23], [-3.55, 2.05, 23.02], [-1.77, 1.02, 24.82], [-3.53, 2.03, 28.3], [-1.76, 1.08, 30.14], [-3.58, 2.07, 31.95], [-3.55, 4.09, 7.04], [-5.33, 5.12, 8.83], [-3.55, 4.09, 10.63], [-5.32, 5.12, 14.11], [-3.55, 4.09, 15.9], [-5.32, 5.12, 17.7], [-3.55, 4.09, 21.23], [-5.32, 5.12, 23.02], [-3.55, 4.09, 24.82], [-5.33, 5.12, 28.33], [-3.54, 4.04, 30.09], [-5.28, 5.16, 31.84], [-7.1, 4.09, 7.04], [-7.1, -4.09, 8.83], [-7.1, 4.09, 10.63], [-7.09, -4.09, 14.11], [-7.09, 4.09, 15.9], [-7.09, -4.09, 17.7], [-7.09, 4.09, 21.23], [-7.09, -4.09, 23.02], [-7.09, 4.09, 24.82], [-7.09, -4.08, 28.33], [-7.14, 4.11, 30.14], [-7.09, -4.08, 32.11], [-7.1, -2.05, 7.04], [-1.78, 5.12, 8.83], [-7.1, -2.05, 10.63], [-1.77, 5.12, 14.11], [-7.09, -2.05, 15.9], [-1.77, 5.12, 17.7], [-7.09, -2.05, 21.23], [-1.77, 5.12, 23.02], [-7.09, -2.05, 24.82], [-1.75, 5.12, 28.33], [-7.05, -2.08, 30.13], [-1.81, 5.15, 31.83], [-1.78, 7.17, 7.04], [-1.78, -1.02, 8.83], [-1.78, 7.16, 10.63], [-1.77, -1.02, 14.11], [-1.77, 7.17, 15.9], [-1.77, -1.02, 17.7], [-1.77, 7.17, 21.23], [-1.77, -1.02, 23.02], [-1.77, 7.17, 24.82], [-1.78, -0.98, 28.33], [-1.73, 7.22, 30.08], [-1.77, -1.06, 31.84], [-8.29, 2.08, 46.55], [-3.56, 6.18, 45.67], [-2.38, 0.04, 44.6], [-8.29, 2.09, 43.35], [-3.56, 6.19, 42.3], [-2.38, 0.05, 41.11], [-8.29, 2.09, 40.0], [-3.58, 6.19, 39.04], [-2.37, 0.23, 37.76], [-8.45, 1.85, 36.77], [-3.57, 6.19, 35.25], [-2.26, 0.54, 34.48], [-2.97, 3.11, 46.55], [-5.34, 1.06, 45.67], [-5.92, 4.13, 44.6], [-2.97, 3.11, 43.35], [-5.33, 1.07, 42.3], [-5.92, 4.14, 41.11], [-2.97, 3.12, 40.0], [-5.32, 1.07, 38.97], [-6.09, 4.04, 37.76], [-3.05, 3.38, 36.76], [-5.33, 1.06, 35.71], [-6.44, 3.95, 34.47], [-4.74, -2.01, 46.55], [-7.11, -4.06, 45.67], [-7.7, -0.99, 44.6], [-4.75, -2.01, 43.35], [-7.11, -4.05, 42.3], [-7.7, -0.98, 41.11], [-4.74, -2.0, 40.0], [-7.1, -4.06, 39.1], [-7.53, -1.08, 37.78], [-4.47, -2.05, 36.77], [-7.11, -4.06, 36.01], [-7.3, -1.34, 34.5]], "largest_force_eV_per_A": 0.053}, "run_times": ["structure search with the learned potential PET-MAD and D3 (120 atoms): 143 s on 16 vCPUs (AMD EPYC).", "r²SCAN+rVV10 potentials and edges of a bulk crystal in our DFT code (6 atoms): 4 s on 16 vCPUs (AMD EPYC).", "HSE06 band edges of a bulk crystal in our DFT code (6 atoms): 31 s on 16 vCPUs (Intel Xeon).", "r²SCAN+rVV10 relaxation of a slab in our DFT code, 5 runs (36 to 120 atoms): 42 to 524 s each on 16 vCPUs (AMD EPYC, Intel Xeon).", "r²SCAN+rVV10 single point of a slab in our DFT code, 5 runs (36 to 120 atoms): 59 to 319 s each on 16 vCPUs (AMD EPYC, Intel Xeon)."]}